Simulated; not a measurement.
{"formula": "CaLuO(BO3)", "space_group": "Pnma", "property": "lattice thermal conductivity", "of": {"temperature_K": 300}, "method": {"name": "the phonons' Boltzmann equation with three-phonon, four-phonon and isotope scattering, and wave-like tunnelling between branches, on forces from r²SCAN", "program": "The DFT code, phono3py 4.13 and FourPhonon 1.3, with our own scripts for the force constants", "known_error": "In our test of r²SCAN near 300 K on 44 crystals that are bonded in three dimensions, it lay typically 13% above single crystals' measured values and 50% above polycrystals', and one in ten was off by a factor of 2."}, "notes": ["The crystal is taken as perfectly ordered, and any mixing of its elements on one kind of site, as in a solid solution, would usually lower the conductivity, and greatly if their masses differ widely.", "The conductivity is a mean over directions, for the perfect lattice as it is at 0 K, whether or not that survives to this temperature.", "The force constants were fitted to the forces in 50 randomly displaced supercells, with Born charges found by perturbation theory with r²SCAN.", "The strongest bonds set the cubic forces' share, which says little of a loosely held atom.", "The carriers' medians are weighted by the heat that each mode carries, and that of the free path needn't be the product of the other two. These medians follow whichever modes still carry the heat, so more scattering can raise them.", "The carriers' speed along a direction is only its part that way, and the figures that name no direction are of the mean.", "Branches are counted from the lowest at each wavevector.", "The phonons' mesh has 165 wavevectors, and a listed mode's share of the heat is that of all its equivalent wavevectors together. The modes nearest Γ also stand for the longer waves that the mesh misses, so their shares, and those of the lowest frequencies, depend on the mesh.", "Tunnelling between branches is in the conductivity, and is left out of the shares of the heat and of the medians.", "Wavevectors q are in the reciprocal axes of the conventional cell.", "The remaining notes are on the crystal's structure and ground state.", "The gap in r²SCAN is typically 20 to 30% too narrow, by our tests."], "caution": "Some of these results are doubtful; see the notes after them.", "values": {"conductivity_W_per_m_K": 2.9, "conductivity_by_axis_W_per_m_K": {"a": 1.7, "b": 4.3, "c": 2.7}, "isotopically_pure_conductivity_W_per_m_K": 3.0, "conductivity_in_100_nm_grains_W_per_m_K": 2.1, "conductivity_by_axis_within_one_100_nm_grain_W_per_m_K": {"a": 1.4, "b": 3.4, "c": 1.7}, "frequency_below_which_heat_is_carried_in_100_nm_grains_cm-1": {"50%": 78, "90%": 280}, "percent_of_heat_by_the_lowest_three_branches_in_100_nm_grains": 47, "lattice_thermal_diffusivity_mm2_per_s": 1.2, "isochoric_heat_capacity_MJ_per_m3_K": 2.35, "heat_carriers": {"median_free_path_nm": 21, "median_speed_km_per_s": 2.6, "median_lifetime_ps": 7.2, "percent_of_heat_capacity_that_carries_half_the_heat": 0.66}, "heat_carriers_along_the_best_direction": {"median_speed_km_per_s": 2.5, "median_lifetime_ps": 3.1, "percent_of_heat_capacity_that_carries_half_the_heat": 1.0}, "heat_carriers_along_the_worst_direction": {"median_speed_km_per_s": 2.1, "median_lifetime_ps": 7.3, "percent_of_heat_capacity_that_carries_half_the_heat": 0.19}, "frequency_below_which_heat_is_carried_cm-1": {"50%": 52, "90%": 244}, "percent_of_heat_by_frequency_cm-1": {"0 to 50": 50, "50 to 100": 20, "100 to 150": 10, "150 to 200": 7, "200 to 250": 5, "250 to 300": 3, "300 to 350": 1, "over 350": 5}, "percent_of_heat_by_branch": {"1": 25, "2": 21, "3": 15, "4": 2, "5": 4, "6": 2, "7 to 84": 31}, "modes_that_carry_the_most_heat": [{"branch": 1, "at": "q = (0, 0, 1/5)", "equivalent_wavevectors": 2, "frequency_cm-1": 19, "speed_km_per_s": 2.6, "lifetime_ps": 150, "percent_of_heat": 7.4}, {"branch": 2, "at": "q = (0, 1/11, 0)", "equivalent_wavevectors": 2, "frequency_cm-1": 23, "speed_km_per_s": 2.7, "lifetime_ps": 63, "percent_of_heat": 4.7}, {"branch": 3, "at": "q = (0, 1/11, 0)", "equivalent_wavevectors": 2, "frequency_cm-1": 47, "speed_km_per_s": 5.2, "lifetime_ps": 16, "percent_of_heat": 4.4}, {"branch": 2, "at": "q = (0, 1/11, 1/5)", "equivalent_wavevectors": 4, "frequency_cm-1": 37, "speed_km_per_s": 3.4, "lifetime_ps": 22, "percent_of_heat": 4.4}, {"branch": 2, "at": "q = (0, 0, 1/5)", "equivalent_wavevectors": 2, "frequency_cm-1": 29, "speed_km_per_s": 4.0, "lifetime_ps": 32, "percent_of_heat": 3.8}, {"branch": 1, "at": "q = (0, 1/11, 0)", "equivalent_wavevectors": 2, "frequency_cm-1": 23, "speed_km_per_s": 2.8, "lifetime_ps": 45, "percent_of_heat": 3.6}, {"branch": 3, "at": "q = (0, 1/11, 1/5)", "equivalent_wavevectors": 4, "frequency_cm-1": 56, "speed_km_per_s": 4.5, "lifetime_ps": 9.2, "percent_of_heat": 3.2}, {"branch": 1, "at": "q = (1/3, 0, 1/5)", "equivalent_wavevectors": 4, "frequency_cm-1": 31, "speed_km_per_s": 2.1, "lifetime_ps": 32, "percent_of_heat": 2.9}], "heat_capacity_weighted_anharmonic_linewidth_percent_of_frequency": 3.4, "cubic_forces_at_classical_thermal_displacements_percent_of_harmonic": 14, "four_phonon_percent_of_heat_carrying_phonons_scattering": 12, "tunnelling_percent_of_conductivity": 13}, "structure": {"cell": {"a": 10.396, "b": 3.51, "c": 9.467}, "sites": [["Ca", "4c", 0.0851, 0.25, 0.1636], ["Lu", "4c", 0.1093, 0.25, 0.5872], ["B", "4c", 0.2016, 0.25, 0.8676], ["O", "4c", 0.0082, 0.25, 0.3839], ["O", "4c", 0.0684, 0.25, 0.8573], ["O", "4c", 0.2587, 0.25, 0.9987], ["O", "4c", 0.2728, 0.25, 0.7442]], "relaxed_in": "r²SCAN", "starting_structure": "a guess, made by putting other elements into another crystal's structure, and relaxing or resizing it with learned potentials"}, "ground_state": {"method": "r²SCAN", "program": "dft", "energy_above_hull_meV_per_atom": 0, "magnetic_order": "none"}, "notes_on_the_results": {"notes": ["The conductivity would be 15% higher without four-phonon scattering, and unchanged in the relaxation-time approximation.", "Our own correction for the longest sound waves, which phono3py's mesh samples poorly, gives 15% of the conductivity.", "The grains' walls are taken to scatter every phonon. The conductivity in grains includes 0.36 W/(m K) of tunnelling, which was calculated again with the walls' scattering added to the modes' widths. The values by axis within one grain include tunnelling.", "Tunnelling isn't calculated again for the mean values without four-phonon scattering and with one isotope of each element, but is held at 0.36 W/(m K).", "By the fitted force constants, the lowest optical mode at Γ is 55 cm⁻¹, moving the atoms mostly along b, with 84% of its kinetic energy on Lu and 12% on O; and the lowest mode of the waves that double the cell, at q = (1/2, 0, 0), is 38 cm⁻¹, moving the atoms mostly along b, with 70% of its kinetic energy on Lu and 18% on O. Under 40 cm⁻¹ the fit can be off by tens of cm⁻¹, and can hide a weak instability. A mode can be low because its atoms are heavy, so these shares needn't show which atom is held most loosely.", "A separate calculation of its harmonic spectrum, by frozen waves, found no imaginary mode at its own wavevectors."]}, "run_times": {"this_property": ["Drawing of randomly displaced supercells: 2 s on 4 vCPUs (AMD EPYC).", "r²SCAN single point, 54 runs: from 13 s (140 atoms, 1 k-point) to 97 s (140 atoms, 2×2×2 k-mesh) on 16 vCPUs, summing to 27 min.", "r²SCAN DFPT permittivity and Born charges with their ground state (28 atoms, 32 k-points, further k-points of its own for the field's response): 27 s on 16 vCPUs (Intel Xeon).", "phono3py and FourPhonon, phonon Boltzmann transport with three-phonon scattering and randomly sampled four-phonon processes, after a fit of force constants to given forces (28 atoms, 165 three-phonon q-points): 4.9 min on 16 vCPUs (AMD EPYC).", "Together these used 8.5 vCPU-hours."]}}